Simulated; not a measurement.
{"formula": "Mg3WN3", "space_group": "Cmcm", "property": "plasma frequency and Fermi velocity", "method": {"name": "r²SCAN", "program": "The DFT code and BoltzTraP2 26.3.1", "known_error": "In our tests on 28 metals, its plasma frequencies missed the measured ones by 13% in the median and were mostly too high, most of all in the magnets Fe and FeSn, at 1.7 and 2.6 times the measured."}, "notes": ["The sums over the Fermi surface are at 300 K, without spin–orbit coupling. The plasma frequency is Drude's, unscreened. All electrons are taken to have one mean free path λ, which isn't calculated. Correlations that make electrons heavier are left out."], "caution": "Some of these results are doubtful; see the notes after them.", "values": {"plasma_frequency_eV": 2.6, "rms_fermi_velocity_1e5_m_per_s": 9.23, "resistivity_times_mean_free_path_1e-16_ohm_m2": 70.2, "lowest_plasma_frequency_eV": 0.38, "highest_plasma_frequency_eV": 4.47, "resistivity_times_mean_free_path_along_best_axis_1e-16_ohm_m2": 23.9, "resistivity_times_mean_free_path_along_worst_axis_1e-16_ohm_m2": null}, "structure": {"cell": {"a": 8.422, "b": 8.61, "c": 4.433}, "sites": [["Mg", "4c", 0, 0.1101, 0.25], ["Mg", "8g", 0.2496, 0.3731, 0.25], ["W", "4c", 0, 0.6295, 0.25], ["N", "4c", 0, 0.8576, 0.25], ["N", "8g", 0.2314, 0.6203, 0.25]], "relaxed_in": "r²SCAN", "starting_structure": "a guess, made by putting other elements into a known structure and scaling its cell"}, "ground_state": {"method": "r²SCAN", "program": "dft", "energy_above_hull_meV_per_atom": 189, "magnetic_order": "none"}, "notes_on_the_results": {"notes": ["The plasma frequency is 4.47 eV along c, 0.43 along b and 0.38 along a, with a root mean square of 2.60.", "The resistivity times λ is 23.9 × 10⁻¹⁶ Ω m² along c, 2000 along b and 2400 along a, with a harmonic mean of 70.2. A product of over 999 isn't given as a value, since it is only rough, and the k-mesh's noise can make it far too low.", "A check of the slopes at some points suggests that the interpolation makes the plasma frequency about 5% too high.", "Its free electrons move almost only along one direction. Such a metal often opens a gap by a Peierls distortion, which needs a larger cell or less symmetry than the relaxation allows.", "The remaining notes are on the crystal's structure and ground state.", "The crystal's relaxation moved far from the starting structure.", "The ground state's bands, in r²SCAN, touch or overlap only slightly, and that functional can close a real gap."]}, "run_times": {"this_property": ["r²SCAN single point with band energies, 16 runs (14 atoms, 300 k-points): from 8 s (bands at 84 k-points) to 58 s (bands at 2,099 k-points) on 16 vCPUs (AMD EPYC), summing to 6.3 min.", "BoltzTraP2, band interpolation and Boltzmann transport, 4 runs (14 atoms, 2 bands): from 2 s (84 irreducible k-points) to 11 s (1,402 irreducible k-points) on 4 vCPUs (AMD EPYC), summing to 18 s.", "BoltzTraP2, band interpolation and Boltzmann transport, 2 runs (14 atoms, 2 bands): 43 s (3,843 irreducible k-points) and 5.0 min (10,496 irreducible k-points) on 32 vCPUs (AMD EPYC).", "Together these used 4.7 vCPU-hours."]}}